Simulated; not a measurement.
{"formula": "Fr4KLiGa2F12", "space_group": "R-3m", "property": "Bader charges", "method": {"name": "r²SCAN, with Bader's analysis of the density", "program": "our DFT code", "known_error": "In our tests on over 100 crystals, our DFT code's and VASP's mean charges of an element differed by 0.01 e in the median, and by about 0.3 e at most, in perchlorates, where our DFT code's match a calculation with all the electrons."}, "notes": ["A Bader charge is not an oxidation state: in a salt it's usually smaller, and in an alloy it also counts how the atoms share the space.", "Our own script averages the atoms' charges, and gives any maximum of the density on a bond between two like atoms of a non-metal or metalloid to those atoms.", "The values leave out spin–orbit coupling.", "The remaining notes are on the crystal's structure and ground state.", "Nearly all the compounds of Fr from which the hull is built are copies of like elements' compounds, so a missing competing phase is likelier than usual.", "The gap of a halide in r²SCAN is typically 25 to 35% too narrow, by our tests.", "With spin–orbit coupling a gap in r²SCAN is usually too narrow, so it needn't be nearer the real one than the gap without."], "structure": {"cell": {"a": 6.424, "c": 30.689}, "sites": [["Fr", "6c", 0, 0, 0.133], ["Fr", "6c", 0, 0, 0.2863], ["K", "3a", 0, 0, 0], ["Li", "3b", 0, 0, 0.5], ["Ga", "6c", 0, 0, 0.4156], ["F", "18h", 0.1342, 0.8658, 0.4553], ["F", "18h", 0.1411, 0.8589, 0.6183]], "relaxed_in": "r²SCAN", "starting_structure": "a guess, made by putting other elements into another crystal's structure, with its cell estimated from like compounds, by learned potentials and a fit to DFT's volumes"}, "values": {"mean_charges_e": {"Fr": 0.94, "K": 0.9, "Li": 0.91, "Ga": 2.17, "F": -0.83}, "mean_basin_volumes_Å3": {"Fr": 37.5, "K": 18.4, "Li": 2.9, "Ga": 6.5, "F": 15.1}}, "ground_state": {"method": "r²SCAN", "program": "our DFT code", "energy_above_hull_meV_per_atom": 0, "magnetic_order": "none"}, "run_times": {"this_property": ["Our DFT code, r²SCAN single point with Bader charges (20 atoms, 108 k-points): 70 s on 4 vCPUs (Intel Xeon)."]}}